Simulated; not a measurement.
{"film": "amorphous In–Ga–Zn oxide (In:Ga:Zn = 5:1:6)", "defect": "one added O", "series": "Added O atoms in amorphous In–Ga–Zn oxide (In:Ga:Zn = 5:1:6), from site to site", "method": "Plane-wave PAW DFT in our DFT code, at the one k-point (¼, ¼, ¼) and at the film's own fixed lattice. r²SCAN found the structures, with the middle of a smooth cutoff at 330 eV in the searches and then at 540 eV. HSE06, DD-PBE0 and HISS are single points at those structures, at 510 eV. DD-PBE0 has 1/ε∞ = 0.256 of exact exchange, by the film's calculated ε∞, and HISS is a double range-separated hybrid. An even number of electrons was relaxed without spin, and then tested for a lower magnetic state in r²SCAN, but in the hybrids only at a peroxide's saddles with a narrow gap. \"HSE06, relaxed\" is no single point, but has each structure converged again in HSE06. At each charge DFT relaxed starting structures about the site. Where a first round of those gave a form of the wanted sort, with an even number of electrons, a learned potential proposed more. The lowest form of that sort was taken, which needn't be the lowest in the cell. Where hops were searched, it then settled, step by step, into any lower minimum that it reaches with its charge kept, either over less than 0.2 eV or, if that minimum is no hop away, by a way no higher than its lowest hop. The film wasn't annealed about it. At −2 the added O is an oxide ion like the rest, and is taken to be the one that is left over when all O are matched to the perfect film's sites by the least movement. At 0 two O are bonded, as a peroxide. The first starts lay within about 3.5 Å of the chosen O, and were followed wherever they relaxed to. The charge −1, which has one hole within 4.2 Å of the added O, was searched from their forms. A single hole counts as trapped if two atoms have at least 0.45 of its spin in r²SCAN, by Hirshfeld's moments. r²SCAN tends to spread a hole, and to distort the film too little about it. It may find none where a hybrid would, and the hybrids' single points may bind one too weakly. That, or a missed form, would make the correlation energy U too low. So a hole was also relaxed in HSE06 directly, with the metals pushed back from one O near the defect, and the spin set there. It began from r²SCAN's lowest minimum, or from the form with no hole, and r²SCAN's starts may include its result. In \"HSE06, relaxed\", levels and comparisons between sites take the lower of the two forms, unless that hole went over 4.2 Å away. Where it's over 0.1 eV the lower, those comparisons leave out the other methods' values that involve this charge, as a film's means always do. They leave out those values in every method where HSE06's hole didn't stay at the defect, and r²SCAN's lies over 0.2 eV above one that spread or went elsewhere. A hop moves the defect by over 1.5 Å, or changes which anions are bonded to each other. It keeps its charge all the way, and in r²SCAN has a barrier back of at least 0.15 eV. Ways on which the charge leaves for a band weren't aimed at, and don't count. An oxide ion often moves by pushing on the next, so any O within 3 Å of it may make that move. But where the spare's own place moves no more than 1.5 Å, it's called a rearrangement, and isn't ranked among the ion's hops. A peroxide's paths were searched without spin, so a lower one on which its two holes part would be missed. A hop's barrier is r²SCAN's highest saddle over the start, with no zero-point energy or correction for images. Where it has several, those within 0.1 eV of that one were tested too, and some lower ones, as where its prefactor is large. So was every saddle at which a peroxide's bond is over 1.6 Å long, or shared with a third O, as the hybrids raise those. Its rate adds the waiting time over any of them that lengthens the wait by a quarter or more in some method. An untested one may still be the slowest. A rate is along that one way, and counts no time in any minimum but the start. A hop's end may fall further. A single hop may be undone, so these aren't the activation energies of diffusion. Climbing-image nudged elastic bands (NEBs) ran towards the likeliest neighbouring minima. A saddle was sought at each hump, and any that converged was relaxed down both sides, until saddles, or NEBs with no hump, joined the two ends, or a few rounds had run. The lowest hops found are given, with each sort of end in turn. Rates are from harmonic transition-state theory with quantum modes and no thermal expansion, times Skodje and Truhlar's tunnelling factor for a parabolic barrier. A prefactor is one saddle's rate divided by exp(−barrier/kT), so it includes the zero-point energy, which the barrier leaves out. Every method's rate has r²SCAN's prefactor, in which any other mode within 15 cm⁻¹ of zero counts as 15. The modes are the whole cell's, at the lower cutoff. Structures and charges are r²SCAN's. A way that was still unjoined after a few rounds of NEBs was dropped, unless those put it under every joined hop, in which case more were run. In, Ga and Zn count as bonded to O, F or N within 2.65, 2.35 and 2.5 Å, and to Cl within 0.35 more. Two anions are bonded within 2.1 Å, or 2.3 with Cl. A metal's count of O leaves out an added O₂. Its bond to O is broken or made if it passes that length by 0.15 Å on both sides.", "film's_making": "The film is modelled by 7 cubic, periodic and stoichiometric cells of 162 atoms, with no surface and no hydrogen of their own. A learned potential cooled each from a melt, at 10 K/ps from 1,900 to 700 K, at no pressure. 1 more of this film's cells was dropped for beginning to crystallise. r²SCAN relaxed the cells to zero pressure, though a cube keeps a shear stress of about 1 GPa, and aged them: it put a vacancy (neutral, and +2) or a proton at each O, or a hydride beside each metal atom, relaxed, undid that and relaxed again, and kept any form that was over 0.04 eV lower with no O–O or metal–metal bond. A wider search can still find lower ones. A sputtered or ALD film isn't made so, and its structure may differ.", "known_errors": "At 14 sites of seven such defects in two compositions, r²SCAN's search was repeated with about twice the starts and paths. Two, of F and Cl in an O's place, found lower starts and hadn't ended. Of the others' 14 lowest barriers, eight stayed within 0.05 eV, and six fell, by 3 to 23%, so a lower hop is often missed. Converged again in cells four times as large, in r²SCAN at the lower cutoff, 13 barriers moved by 0.06 eV (root mean square; 4% of their mean), and one of them by about 20%. Another, which moves 26 atoms, didn't converge there. At the same structures, 94 r²SCAN barriers, none of them O₂'s, differed in VASP by 0.05 eV (root mean square; 4% of their mean), and the oxide ion's by 9%. Against the RPA at the same structures, 131 barriers of F, Cl, N₂ and the oxide ion differed by 8% in r²SCAN, 4% in HSE06, 5% in DD-PBE0 and 14% in HISS (root mean squares, over their mean of 1.3 eV). But 31 of a peroxide were on average 5% under the RPA's in r²SCAN, and 28% over it in HSE06, 33% in DD-PBE0 and 55% in HISS. These defects' prefactors weren't tested, and nor was the harmonic approximation.", "lab_check": "We know of no measured barrier or rate that is surely this defect's, so these values are unchecked.", "cell": {"atoms": "In30 Ga6 Zn36 O90", "side_Å": 12.66, "film's_density_g/cm³": 6.14}, "site": "cell 1, site 149, an O that was chosen at random, apart from its cell's others, though its defect then led to a lower form of the cell", "charges": [{"charge": "−2", "start": {"it_is": "an oxide ion", "its_anions": [{"atom": "O", "its_metals_(and_how_many_O_each_has)": "Zn at 1.97 Å (4 O), Zn at 2.13 Å (4 O), In at 2.21 Å (6 O), In at 2.56 Å (6 O)"}]}, "search": "22 relaxations at neighbouring places, 19 NEBs and 17 saddles, some of which may be the same", "hops": [{"hop": "the spare oxide ion moves on", "the_spare's_place_moves,_whichever_O_takes_it,_by_Å": 4.33, "saddles_on_the_way": 4, "film's_change": {"furthest_move": "O by 2.32 Å", "move_over_0.5_Å": "6 O and 2 Zn", "bonds_broken": "2 In–O, 1 Ga–O and 5 Zn–O", "bonds_made": "2 In–O and 7 Zn–O"}, "saddle": {"its_unstable_mode_moves_most": "O", "atoms_within_3.5_Å_of_the_moving_O_xyz": "O 0.00 0.00 0.00; Zn -1.08 0.25 -1.51; Zn 0.49 1.78 0.54; In 0.89 -1.75 0.59; O -1.11 2.19 -0.61; O 0.68 -2.11 -1.61; In 1.75 -0.33 -2.09; O 2.80 -0.66 -0.15; Zn -2.23 -0.63 1.72; O 1.46 -0.70 2.49; O -1.05 -2.37 1.47; O 0.31 0.93 -2.95; O 0.36 1.98 2.47; Zn -2.86 2.01 0.16", "imaginary_wavenumber_cm⁻¹": 133}, "end": {"it_is": "an oxide ion", "its_anions": [{"atom": "O", "its_metals_(and_how_many_O_each_has)": "Zn at 1.98 Å (5 O), Zn at 2.01 Å (4 O), Zn at 2.01 Å (5 O), In at 2.09 Å (6 O)"}]}, "end_over_the_start_eV": {"r²SCAN": 0.07, "HSE06": 0.02, "DD-PBE0": 0.01, "HISS": -0.07, "HSE06, relaxed": 0.02}, "barrier_eV": {"r²SCAN": 0.54, "HSE06": 0.47, "DD-PBE0": 0.46, "HISS": 0.3, "HSE06, relaxed": 0.48}, "barrier's_range_across_methods": {"eV": 0.24, "percent_of_their_mean": 53}, "zero-point_change_eV": 0.05, "other_saddles_that_slow_it": [{"over_r²SCAN's_highest_eV": {"r²SCAN": -0.04, "HSE06": -0.08, "DD-PBE0": -0.08, "HISS": -0.09}, "imaginary_wavenumber_cm⁻¹": 71, "zero-point_change_eV": 0.05, "prefactor_THz": {"100 °C": 0.43, "250 °C": 0.57}}], "rates": {"100 °C": {"prefactor_THz": 0.44, "log10_of_the_rate_per_second": {"r²SCAN": 4.3, "HSE06": 5.3, "DD-PBE0": 5.4, "HISS": 7.6, "HSE06, relaxed": 5.1}, "range_in_decades": 3.3}, "250 °C": {"prefactor_THz": 0.59, "log10_of_the_rate_per_second": {"r²SCAN": 6.4, "HSE06": 7.2, "DD-PBE0": 7.3, "HISS": 8.8, "HSE06, relaxed": 7.1}, "range_in_decades": 2.4}, "400 °C": {"log10_of_the_rate_per_second": {"r²SCAN": 7.6, "HSE06": 8.2, "DD-PBE0": 8.3, "HISS": 9.5, "HSE06, relaxed": 8.1}, "range_in_decades": 1.9}}, "notes": ["Its rates count the other saddle given too, while the barrier and the prefactor beside them are those of r²SCAN's highest alone. A height over it is from single points at both saddles, as the search left them, with spin tested only at a narrow gap. Relaxed HSE06 takes HSE06's."]}, {"hop": "the spare oxide ion moves on", "the_spare's_place_moves,_whichever_O_takes_it,_by_Å": 3.17, "saddles_on_the_way": 6, "film's_change": {"furthest_move": "O by 3.17 Å", "move_over_0.5_Å": "8 O, 2 Zn and 1 In", "bonds_broken": "2 In–O, 2 Ga–O and 5 Zn–O", "bonds_made": "4 In–O and 4 Zn–O"}, "saddle": {"its_unstable_mode_moves_most": "O", "moving_O's_metals": "In at 2.10 Å (5 O), In at 2.11 Å (6 O), In at 2.32 Å (6 O)", "imaginary_wavenumber_cm⁻¹": 56}, "end": {"it_is": "an oxide ion", "its_anions": [{"atom": "O", "its_metals_(and_how_many_O_each_has)": "Zn at 2.09 Å (4 O), In at 2.12 Å (6 O), In at 2.31 Å (5 O), In at 2.33 Å (5 O)", "Bader_charge_e": -1.28}]}, "end_over_the_start_eV": {"r²SCAN": 0.27, "HSE06": 0.2, "DD-PBE0": 0.18, "HISS": 0.03, "HSE06, relaxed": 0.2}, "barrier_eV": {"HSE06": 0.44, "DD-PBE0": 0.43, "HISS": 0.18, "HSE06, relaxed": 0.45}, "barrier's_range_across_methods": {"eV": 0.46, "percent_of_their_mean": 109}, "zero-point_change_eV": 0.09, "rates": {"100 °C": {"prefactor_THz": 0.12, "log10_of_the_rate_per_second": {"r²SCAN": 2.4, "HSE06": 5.2, "DD-PBE0": 5.3, "HISS": 8.7, "HSE06, relaxed": 5.1}, "range_in_decades": 6.3}, "250 °C": {"prefactor_THz": 0.19, "log10_of_the_rate_per_second": {"r²SCAN": 5.1, "HSE06": 7.1, "DD-PBE0": 7.2, "HISS": 9.6, "HSE06, relaxed": 7.0}, "range_in_decades": 4.5}, "400 °C": {"prefactor_THz": 0.23, "log10_of_the_rate_per_second": {"r²SCAN": 6.6, "HSE06": 8.1, "DD-PBE0": 8.2, "HISS": 10.0, "HSE06, relaxed": 8.0}, "range_in_decades": 3.5}}}], "barriers_of_the_other_hops_that_were_found,_in_r²SCAN_at_the_lower_cutoff_eV": [0.75, 0.94, 1.18, 1.46, 1.95], "notes": ["In r²SCAN, another charge's lowest form lies under the top of every hop that was found, so it may sooner change its charge. Doing so in place may take more."]}, {"charge": "0", "start": {"it_is": "a peroxide ion", "bonds": ["O–O at 1.487 Å"], "its_anions": [{"atom": "O", "its_metals_(and_how_many_O_each_has)": "In at 2.14 Å (6 O), In at 2.20 Å (5 O)", "Bader_charge_e": -0.7}, {"atom": "O", "its_metals_(and_how_many_O_each_has)": "In at 2.16 Å (5 O), Zn at 2.18 Å (5 O)", "Bader_charge_e": -0.68}]}, "search": "36 relaxations at neighbouring places, 19 NEBs and 17 saddles, some of which may be the same", "hops": [{"hop": "the O–O bond passes to another pair of O", "saddles_on_the_way": 2, "film's_change": {"furthest_move": "O by 2.48 Å", "move_over_0.5_Å": "3 O, 1 In and 1 Zn", "bonds_broken": "3 In–O and 2 Zn–O", "bonds_made": "3 In–O and 3 Zn–O"}, "saddle": {"its_unstable_mode_moves_most": "O", "bonds": ["O–O at 1.887 Å", "O–O at 1.962 Å"], "its_anions": [{"atom": "O", "its_metals_(and_how_many_O_each_has)": "Zn at 1.96 Å (5 O), In at 2.11 Å (6 O), In at 2.14 Å (6 O)", "Bader_charge_e": -1.06}, {"atom": "O", "its_metals_(and_how_many_O_each_has)": "In at 2.20 Å (6 O)"}, {"atom": "O", "its_metals_(and_how_many_O_each_has)": "In at 2.10 Å (6 O), In at 2.18 Å (5 O), In at 2.20 Å (6 O)", "Bader_charge_e": -1.04}], "moving_O's_metals": "In at 2.20 Å (6 O)", "atoms_within_3.5_Å_of_the_moving_O_xyz": "O 0.00 0.00 0.00; O -0.20 -1.87 0.09; O 0.13 1.94 0.23; In -1.65 1.20 -0.82; Zn 1.61 -1.83 -0.65; In 1.67 1.65 -1.30; O -2.40 0.69 1.15; In -0.72 1.72 2.13; O 2.69 -0.16 -0.94; In 0.30 -1.96 2.17; O -0.19 1.71 -2.45; O 0.32 -0.03 2.99; O 2.31 -1.64 1.44; Zn -1.36 -1.29 -2.67; O 0.62 -1.95 -2.66; Zn 3.25 0.03 1.10; O -2.70 0.10 -2.20", "imaginary_wavenumber_cm⁻¹": 323}, "end": {"it_is": "a peroxide ion", "bonds": ["O–O at 1.476 Å"], "its_anions": [{"atom": "O", "its_metals_(and_how_many_O_each_has)": "Zn at 2.06 Å (5 O), In at 2.18 Å (6 O), In at 2.26 Å (6 O)", "Bader_charge_e": -0.76}, {"atom": "O", "its_metals_(and_how_many_O_each_has)": "Zn at 1.99 Å (5 O), In at 2.23 Å (6 O)", "Bader_charge_e": -0.68}]}, "end_over_the_start_eV": {"r²SCAN": 0.01, "HSE06": 0.04, "DD-PBE0": 0.04, "HISS": -0.02, "HSE06, relaxed": 0.04}, "barrier_eV": {"r²SCAN": 1.04, "HSE06": 1.41, "DD-PBE0": 1.43, "HISS": 1.68, "HSE06, relaxed": 1.42}, "barrier's_range_across_methods": {"eV": 0.65, "percent_of_their_mean": 46}, "zero-point_change_eV": -0.06, "rates": {"100 °C": {"prefactor_THz": 580.0, "log10_of_the_rate_per_second": {"r²SCAN": 0.7, "HSE06": -4.3, "DD-PBE0": -4.6, "HISS": -8.0, "HSE06, relaxed": -4.4}, "range_in_decades": 8.7}, "250 °C": {"prefactor_THz": 450.0, "log10_of_the_rate_per_second": {"r²SCAN": 4.7, "HSE06": 1.0, "DD-PBE0": 0.8, "HISS": -1.6, "HSE06, relaxed": 1.0}, "range_in_decades": 6.2}, "400 °C": {"prefactor_THz": 400.0, "log10_of_the_rate_per_second": {"r²SCAN": 6.8, "HSE06": 4.0, "DD-PBE0": 3.9, "HISS": 2.0, "HSE06, relaxed": 4.0}, "range_in_decades": 4.8}}}], "barriers_of_the_other_hops_that_were_found,_in_r²SCAN_at_the_lower_cutoff_eV": [1.25, 1.3, 1.4, 1.41, 1.48, 1.58], "notes": ["In r²SCAN, HSE06, DD-PBE0, HISS and relaxed HSE06, another charge's lowest form lies under the top of every hop that was found, so it may sooner change its charge in a film that has free electrons. Doing so in place may take more."]}], "note_on_the_runs": "A run of rough relaxations has up to four, with the time of all and the steps of the longest.", "run_times": ["rough r²SCAN relaxations of a search, in our DFT code, 42 runs (163 atoms): 154 to 2,987 s each on 4 vCPUs (AMD EPYC, Intel Xeon).", "rough r²SCAN bands, with their saddles and descents, in our DFT code, 98 runs (163 atoms): 147 to 4,777 s each on 4 vCPUs (AMD EPYC, Intel Xeon).", "r²SCAN saddle search and single point, in our DFT code, 3 runs (163 atoms): 189 to 851 s each on 8 vCPUs (AMD EPYC, Intel Xeon).", "single points in HSE06, DD-PBE0, HISS, with the search for lower states, in our DFT code, 6 runs (163 atoms): 38 to 60 s each on one H100.", "HSE06 saddle search and single point, in our DFT code, 3 runs (163 atoms): 28 to 37 s each on one H100.", "r²SCAN relaxation and single point, in our DFT code, 3 runs (163 atoms): 148 to 365 s each on 8 vCPUs (AMD EPYC, Intel Xeon).", "HSE06 relaxation and single point, in our DFT code, 3 runs (163 atoms): 21 to 29 s each on one H100.", "the whole cell's rough r²SCAN force constants, by finite differences, in our DFT code, 10 runs (163 atoms): 179 to 217 s each on one H100.", "single points in r²SCAN, HSE06, DD-PBE0, HISS, with the search for lower states, in our DFT code, 7 runs (163 atoms): 38 to 55 s each on one H100."]}